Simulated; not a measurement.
{"film": "amorphous InGaZnO₄", "defect": "an oxygen vacancy", "series": "Oxygen vacancies in amorphous InGaZnO₄, from site to site", "method": "Plane-wave PAW DFT in our DFT code, at the one k-point (¼, ¼, ¼) and at the film's own fixed lattice. r²SCAN found the structures, with the middle of a smooth cutoff at 330 eV in the searches and then at 540 eV. HSE06, DD-PBE0 and HISS are single points at those structures, at 510 eV. DD-PBE0 has 1/ε∞ = 0.276 of exact exchange, by the film's calculated ε∞, and HISS is a double range-separated hybrid. An even number of electrons was relaxed without spin, and then tested for a lower magnetic state in r²SCAN, but in the hybrids only at saddles with a narrow gap. \"HSE06, relaxed\" is no single point, but has each structure converged again in HSE06. At each charge DFT relaxed starting structures about the site, and for a full shell that stayed there a learned potential proposed more. The lowest form at the site was taken, which needn't be the lowest in the cell. Where hops were searched, it then settled, step by step, into any lower minimum that it reaches with its electrons kept, either over less than 0.2 eV or, if that minimum is no hop away, by a way no higher than its lowest hop. Values are for the settled form unless they say otherwise. A vacancy lies at that O site of the perfect film which is left over when all O are matched to those by the least movement, so it can move while trapped electrons stay on some of the same metals. An ionised one often settles at another site, and its main level then includes that move. Annealing, which wasn't done, would let an ionised one find lower sites and the glass close up further about it, and so raise its levels. A hop moves an O or H by over 1.5 Å to another site, or changes what an H is bonded to. It keeps any trapped electrons at every minimum and saddle on its way, and in r²SCAN has a barrier back of at least 0.15 eV. Its barrier is r²SCAN's highest saddle over the start, with no zero-point energy or correction for images. Where it has several, those within 0.1 eV of that one were tested too, and some lower ones, as where its prefactor is large. Its rate adds the waiting time over any of them that lengthens the wait by a quarter or more in some method. An untested one may still be the slowest. A rate is along that one way, and counts no time in any minimum but the start. A hop's end may fall further. A single hop may be undone, so these aren't the activation energies of diffusion. Climbing-image nudged elastic bands (NEBs) ran towards the likeliest neighbouring minima. A saddle was sought at each hump, and any that converged was relaxed down both sides, until saddles, or NEBs with no hump, joined the two ends, or a few rounds had run. The lowest hops found are given, with each sort of end in turn. Rates are from harmonic transition-state theory with quantum modes and no thermal expansion, times Skodje and Truhlar's tunnelling factor for a parabolic barrier. A prefactor is one saddle's rate divided by exp(−barrier/kT), so it includes the zero-point energy, which the barrier leaves out. Every method's rate has r²SCAN's prefactor, in which any other mode within 15 cm⁻¹ of zero counts as 15. The modes are the whole cell's, at the lower cutoff. Structures and charges are r²SCAN's. In, Ga and Zn count as bonded to O within 2.65, 2.35 and 2.5 Å, and to H within 2.45, 2.2 and 2.25. A bond to O is broken or made if it passes that by 0.15 Å on both sides. Coordinates are in Å from the O, the vacant site, the H or the middle of two H.", "film's_making": "The film is modelled by 8 cubic, periodic and stoichiometric cells of 168 atoms, with no surface and no hydrogen of their own. A learned potential cooled each from a melt, at 10 K/ps from 1,900 to 700 K, at no pressure. r²SCAN relaxed the cells to zero pressure, though a cube keeps a shear stress of about 1 GPa, and aged them: it put a vacancy (neutral, and +2) or a proton at each O, or a hydride beside each metal atom, relaxed, undid that and relaxed again, and kept any form that was over 0.04 eV lower with no O–O or metal–metal bond. A wider search can still find lower ones. A sputtered or ALD film isn't made so, and its structure may differ.", "known_errors": "At 34 sites r²SCAN's search was repeated with twice the effort and another seed. Of their 50 lowest barriers, 37 stayed within 0.05 eV. The rest moved by a median of 24%, and three several-fold, mostly as the defect began in another form. At the full cutoff and with opposite finite differences, 12 hops' r²SCAN prefactors moved by 0.08 of a decade (root mean square; 20%), but the harmonic approximation itself wasn't tested. Converged again in cells eight times as large, in r²SCAN at the lower cutoff, 61 barriers moved by 0.10 eV (root mean square; 12% of their mean), and most where the defect rearranges the film widely. Nine more had saddles whose filled level lay over r²SCAN's conduction edge or within 0.3 eV of it, and at least four of those ionised. Even with their electrons kept at the defect, the nine fell by 25% on average (17% in HSE06 at those structures), and two by over 75%. At the same structures, 31 r²SCAN barriers differed in VASP by 0.05 eV (root mean square; 6%). Against the RPA at the same structures, 36 barriers of defects with H were on average 12% lower in r²SCAN, and 7 to 8% in HSE06 and DD-PBE0, while HISS's scattered by 12%. For 24 of bare vacancies, the root mean square difference was 5% in HSE06 and DD-PBE0, 10% in r²SCAN and 14% in HISS. ", "lab_check": "We found no measured barrier or rate that is known to be this defect's, so these values are unchecked. Models of films' anneals and transistors' drift that were built on like calculations have missed their tests against measurements.", "cell": {"atoms": "In24 Ga24 Zn24 O96", "side_Å": 12.92, "film's_density_g/cm³": 5.84}, "site": "cell 8, site 101 (InGaZn), an O that was chosen at random, apart from its cell's others, but its defect then led to a lower form of the cell, in which it needn't be a typical one", "charges": [{"charge": "+2", "start": {"vacant_O_site_in_the_perfect_film": {"its_metals_(and_how_many_O_each_has)": "Ga at 1.84 Å (4 O), Zn at 1.98 Å (4 O), In at 2.09 Å (6 O)", "Bader_charge_e": -1.29, "electron's_potential_energy_over_the_mean_at_O_eV": 0.34}}, "search": "12 relaxations at neighbouring places, 37 NEBs and 25 saddles", "hops": [{"hop": "the vacancy moves", "saddles_on_the_way": 1, "at_the_highest": "a rearrangement on the way", "film's_change": {"furthest_move": "O by 2.40 Å", "move_over_0.5_Å": "4 O, 1 In, 2 Ga and 3 Zn", "bonds_broken": "6 In–O, 1 Ga–O and 1 Zn–O", "bonds_made": "5 In–O, 2 Ga–O and 3 Zn–O"}, "saddle": {"its_unstable_mode_moves_most": "O", "moving_O's_metals": "Ga at 1.94 Å (5 O), Zn at 1.96 Å (4 O), In at 2.16 Å (5 O)", "atoms_within_3.5_Å_of_the_moving_O_xyz": "O 0.00 0.00 0.00; Ga 1.31 -1.21 -0.75; Zn 1.25 1.37 0.65; In -2.15 -0.05 -0.14; O 2.11 0.77 -1.23; Zn -0.04 -1.69 1.98; O -1.88 -1.21 1.59; O 1.27 -2.39 0.77; O 0.15 -2.31 -1.74; O -2.72 1.96 -0.54; O 0.68 3.05 1.39; In 1.03 1.34 -3.01", "imaginary_wavenumber_cm⁻¹": 46}, "end": {"metals_about_the_emptied_site": "InGa2"}, "end_over_the_start_eV": {"r²SCAN": -0.32, "HSE06": -0.17, "DD-PBE0": -0.13, "HISS": 0.09, "HSE06, relaxed": -0.16}, "barrier_eV": {"r²SCAN": 0.57, "HSE06": 0.78, "DD-PBE0": 0.84, "HISS": 1.13, "HSE06, relaxed": 0.74}, "barrier's_range_across_methods": {"eV": 0.56, "percent_of_their_mean": 69}, "zero-point_change_eV": -0.11, "rates": {"100 °C": {"prefactor_THz": 1700.0, "log10_of_the_rate_per_second": {"r²SCAN": 7.5, "HSE06": 4.7, "DD-PBE0": 3.9, "HISS": -0.1, "HSE06, relaxed": 5.2}, "range_in_decades": 7.5}, "250 °C": {"prefactor_THz": 1200.0, "log10_of_the_rate_per_second": {"r²SCAN": 9.5, "HSE06": 7.5, "DD-PBE0": 7.0, "HISS": 4.2, "HSE06, relaxed": 7.9}, "range_in_decades": 5.4}, "400 °C": {"prefactor_THz": 990.0, "log10_of_the_rate_per_second": {"r²SCAN": 10.7, "HSE06": 9.1, "DD-PBE0": 8.7, "HISS": 6.5, "HSE06, relaxed": 9.5}, "range_in_decades": 4.2}}}, {"hop": "the vacancy moves", "saddles_on_the_way": 3, "film's_change": {"furthest_move": "O by 1.74 Å", "move_over_0.5_Å": "10 O, 1 In, 4 Zn and 2 Ga", "bonds_broken": "2 In–O, 3 Ga–O and 4 Zn–O", "bonds_made": "4 In–O, 3 Ga–O and 6 Zn–O"}, "saddle": {"its_unstable_mode_moves_most": "In", "moving_O's_metals": "Ga at 1.91 Å (5 O), In at 2.11 Å (5 O), Ga at 2.15 Å (5 O)", "atoms_within_3.5_Å_of_the_moving_O_xyz": "O 0.00 0.00 0.00; Ga -1.68 0.56 0.72; In 1.82 1.07 -0.06; Ga 0.49 -0.91 1.89; O -2.27 -1.18 -0.21; O -1.19 -0.17 2.36; O 2.26 -0.54 1.30; In -1.38 -0.74 -2.24; O -1.18 2.30 1.26; O 0.83 2.64 -1.02; O 0.65 -1.21 -2.83; O -0.07 -2.68 1.79; Ga -0.62 3.31 -0.14; O 1.82 1.96 2.08", "imaginary_wavenumber_cm⁻¹": 93}, "end": {"metals_about_the_emptied_site": "In2Ga"}, "end_over_the_start_eV": {"r²SCAN": 0.95, "HSE06": 1.07, "DD-PBE0": 1.1, "HISS": 1.32, "HSE06, relaxed": 1.08}, "barrier_eV": {"r²SCAN": 1.27, "HSE06": 1.43, "DD-PBE0": 1.49, "HISS": 1.86, "HSE06, relaxed": 1.44}, "barrier's_range_across_methods": {"eV": 0.59, "percent_of_their_mean": 40}, "zero-point_change_eV": -0.11, "rates": {"100 °C": {"prefactor_THz": 160.0, "log10_of_the_rate_per_second": {"r²SCAN": -2.9, "HSE06": -5.0, "DD-PBE0": -5.9, "HISS": -11.0, "HSE06, relaxed": -5.3}, "range_in_decades": 8.0}, "250 °C": {"prefactor_THz": 97.0, "log10_of_the_rate_per_second": {"r²SCAN": 1.8, "HSE06": 0.3, "DD-PBE0": -0.4, "HISS": -4.0, "HSE06, relaxed": 0.1}, "range_in_decades": 5.7}, "400 °C": {"prefactor_THz": 78.0, "log10_of_the_rate_per_second": {"r²SCAN": 4.4, "HSE06": 3.2, "DD-PBE0": 2.7, "HISS": -0.1, "HSE06, relaxed": 3.1}, "range_in_decades": 4.4}}}, {"hop": "the vacancy moves", "saddles_on_the_way": 5, "at_the_highest": "a rearrangement on the way", "film's_change": {"furthest_move": "O by 2.37 Å", "move_over_0.5_Å": "13 O, 2 In, 2 Ga and 1 Zn", "bonds_broken": "6 In–O, 2 Ga–O and 1 Zn–O", "bonds_made": "6 In–O, 2 Ga–O and 5 Zn–O"}, "saddle": {"its_unstable_mode_moves_most": "O", "moving_O's_metals": "Zn at 1.91 Å (4 O), Zn at 1.96 Å (4 O), In at 2.17 Å (5 O)", "atoms_within_3.5_Å_of_the_moving_O_xyz": "O 0.00 0.00 0.00; Zn 0.07 -0.44 1.86; Zn 0.23 1.95 -0.13; In -0.15 -0.57 -2.09; Ga -2.50 -1.05 0.12; In 1.93 -2.07 0.03; O -1.61 -1.55 1.82; O -2.08 -1.09 -1.68; O 1.48 1.98 -1.54; O 1.91 -1.28 -2.05; O 0.12 -3.07 -0.31; O 1.75 -1.54 2.07; O -1.60 2.82 -0.36; O -0.62 1.18 -3.11; O 0.72 3.11 1.38", "imaginary_wavenumber_cm⁻¹": 92}, "end": {"metals_about_the_emptied_site": "In2GaZn"}, "end_over_the_start_eV": {"r²SCAN": 0.23, "HSE06": 0.28, "DD-PBE0": 0.3, "HISS": 0.46, "HSE06, relaxed": 0.28}, "barrier_eV": {"r²SCAN": 1.36, "HSE06": 1.44, "DD-PBE0": 1.45, "HISS": 1.67, "HSE06, relaxed": 1.42}, "barrier's_range_across_methods": {"eV": 0.31, "percent_of_their_mean": 21}, "zero-point_change_eV": -0.05, "other_saddles_that_slow_it": [{"over_r²SCAN's_highest_eV": {"r²SCAN": 0.0, "HSE06": -0.02, "DD-PBE0": -0.02, "HISS": -0.05}, "imaginary_wavenumber_cm⁻¹": 121, "zero-point_change_eV": -0.05, "prefactor_THz": {"100 °C": 51.0, "250 °C": 44.0, "400 °C": 41.0}}, {"over_r²SCAN's_highest_eV": {"r²SCAN": -0.13, "HSE06": -0.09, "DD-PBE0": -0.08, "HISS": -0.02}, "imaginary_wavenumber_cm⁻¹": 68, "zero-point_change_eV": -0.06, "prefactor_THz": {"100 °C": 24.0, "250 °C": 18.0, "400 °C": 16.0}}], "rates": {"100 °C": {"prefactor_THz": 34.0, "log10_of_the_rate_per_second": {"r²SCAN": -5.1, "HSE06": -6.0, "DD-PBE0": -6.2, "HISS": -9.3, "HSE06, relaxed": -5.8}, "range_in_decades": 4.2}, "250 °C": {"prefactor_THz": 28.0, "log10_of_the_rate_per_second": {"r²SCAN": 0.1, "HSE06": -0.6, "DD-PBE0": -0.7, "HISS": -3.0, "HSE06, relaxed": -0.5}, "range_in_decades": 3.0}, "400 °C": {"prefactor_THz": 26.0, "log10_of_the_rate_per_second": {"r²SCAN": 3.0, "HSE06": 2.4, "DD-PBE0": 2.3, "HISS": 0.5, "HSE06, relaxed": 2.5}, "range_in_decades": 2.4}}, "notes": ["Its rates count the other saddles given too, while the barrier and the prefactor beside them are those of r²SCAN's highest alone. A height over it is from single points at both saddles, as the search left them, with spin tested only at a narrow gap. Relaxed HSE06 takes HSE06's."]}]}, {"charge": "0", "start": {"vacant_O_site_in_the_perfect_film": {"its_metals_(and_how_many_O_each_has)": "Ga at 1.84 Å (4 O), Zn at 1.98 Å (4 O), In at 2.09 Å (6 O)", "Bader_charge_e": -1.29, "electron's_potential_energy_over_the_mean_at_O_eV": 0.34}, "trapped_electrons": {"of_the_highest_filled_level": "In with 3 O has 21% (and gains 0.75 e), Ga with 3 O has 14% (and gains 0.42 e)", "closest_of_those_metals": "In–Ga at 2.62 Å, against 3.23 in the perfect film"}}, "search": "13 relaxations at neighbouring places, 18 NEBs and 20 saddles", "ionising": "It can give electrons to the conduction band. In r²SCAN the lowest such way found has its top 0.95 eV over the start. That is only an upper bound, and has no rate, since the band lies well over its true edge at this k-point. That way is lower than any hop that was found at this charge, so in r²SCAN it would probably ionise first.", "hops": [{"hop": "the vacancy moves", "saddles_on_the_way": 2, "film's_change": {"furthest_move": "O by 2.68 Å", "move_over_0.5_Å": "6 O, 1 In, 2 Zn and 1 Ga", "bonds_broken": "3 In–O, 1 Ga–O and 1 Zn–O", "bonds_made": "3 In–O and 2 Ga–O"}, "saddle": {"its_unstable_mode_moves_most": "O", "moving_O's_metals": "Zn at 1.87 Å (3 O), Ga at 2.01 Å (4 O), In at 2.28 Å (5 O)", "atoms_within_3.5_Å_of_the_moving_O_xyz": "O 0.00 0.00 0.00; Zn 0.69 0.96 1.45; Ga -0.99 -1.75 -0.08; In -0.16 0.41 -2.23; O -1.12 -1.40 -1.85; Ga 2.22 1.49 -1.06; O -0.06 -3.04 0.98; O -0.44 2.37 2.18; O -1.46 2.18 -2.07; In -3.28 -0.07 1.21", "imaginary_wavenumber_cm⁻¹": 256}, "end": {"trapped_electrons": {"of_the_highest_filled_level": "Ga with 3 O has 21% (and gains 0.67 e), In with 4 O has 15% (and gains 0.49 e)", "closest_of_those_metals": "Ga–In at 2.61 Å, against 3.02 in the perfect film"}, "metals_about_the_emptied_site": "InGaZn"}, "end_over_the_start_eV": {"r²SCAN": 0.54, "HSE06": 0.67, "DD-PBE0": 0.7, "HISS": 0.83, "HSE06, relaxed": 0.64}, "barrier_eV": {"r²SCAN": 2.64, "HSE06": 3.09, "DD-PBE0": 3.25, "HISS": 3.73, "HSE06, relaxed": 3.07}, "barrier's_range_across_methods": {"eV": 1.09, "percent_of_their_mean": 35}, "zero-point_change_eV": -0.14, "rates": {"100 °C": {"prefactor_THz": 25000.0, "log10_of_the_rate_per_second": {"HSE06": -25.3, "DD-PBE0": -27.4, "HISS": -34.0, "HSE06, relaxed": -25.1}, "range_in_decades": 8.9}, "250 °C": {"prefactor_THz": 14000.0, "log10_of_the_rate_per_second": {"HSE06": -13.6, "DD-PBE0": -15.1, "HISS": -19.8, "HSE06, relaxed": -13.4}, "range_in_decades": 6.3}, "400 °C": {"prefactor_THz": 11000.0, "log10_of_the_rate_per_second": {"HSE06": -7.0, "DD-PBE0": -8.2, "HISS": -11.9, "HSE06, relaxed": -6.9}, "range_in_decades": 4.9}}, "notes": ["At the saddle, in r²SCAN, the highest filled level lies over the conduction edge or within 0.3 eV of it, so in a larger cell the band may take its electrons.", "At the saddle, in HSE06, DD-PBE0 and HISS, two electrons are unpaired, though the structure was found without spin.", "Its prefactor is unusually large, as the modes are much softer at the saddle. The harmonic rate may be too high, or another of its saddles may limit it."]}]}], "note_on_the_runs": "A run of rough relaxations has up to four, with the time of all and the steps of the longest.", "run_times": ["rough r²SCAN relaxations of a search, in our DFT code, 17 runs (167 atoms): 51 to 528 s each on 8 vCPUs (AMD EPYC).", "rough r²SCAN bands, with their saddles and descents, in our DFT code, 138 runs (167 atoms): 110 to 2,195 s each on 8 vCPUs (AMD EPYC, Intel Xeon).", "r²SCAN saddle search and single point, in our DFT code, 5 runs (167 atoms): 231 to 468 s each on 8 vCPUs (AMD EPYC).", "single points in HSE06, DD-PBE0, HISS, with the search for lower states, in our DFT code, 8 runs (167 atoms): 42 to 239 s each on one H200.", "HSE06 saddle search and single point, in our DFT code, 4 runs (167 atoms): 28 to 58 s each on one H200.", "r²SCAN relaxation and single point, in our DFT code, 4 runs (167 atoms): 178 to 270 s each on 8 vCPUs (AMD EPYC).", "HSE06 relaxation and single point, in our DFT code (167 atoms): 25 s on one H100.", "the whole cell's rough r²SCAN force constants, by finite differences, in our DFT code, 6 runs (167 atoms): 153 to 196 s each on one H200.", "HSE06 relaxation and single point, in our DFT code, 3 runs (167 atoms): 21 to 25 s each on one H200.", "the whole cell's rough r²SCAN force constants, by finite differences, in our DFT code, 2 runs (167 atoms): 166 to 214 s each on one H100.", "single points in r²SCAN, HSE06, DD-PBE0, HISS, with the search for lower states, in our DFT code, 3 runs (167 atoms): 40 to 42 s each on one H100."]}